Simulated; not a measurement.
{"formula": "YZr2Pb", "space_group": "Cmcm", "property": "plasma frequency and Fermi velocity", "method": {"name": "r²SCAN", "program": "The DFT code and BoltzTraP2 26.3.1", "known_error": "In our tests on 28 metals, its plasma frequencies missed the measured ones by 13% in the median and were mostly too high, most of all in the magnets Fe and FeSn, at 1.7 and 2.6 times the measured."}, "notes": ["BoltzTraP2 interpolated the bands from 2985 irreducible k-points. The sums over the Fermi surface are at 300 K, without spin–orbit coupling. The plasma frequency is Drude's, unscreened. All electrons are taken to have one mean free path λ, which isn't calculated. Correlations that make electrons heavier are left out."], "values": {"plasma_frequency_eV": 1.82, "rms_fermi_velocity_1e5_m_per_s": 2.96, "resistivity_times_mean_free_path_1e-16_ohm_m2": 47.9, "lowest_plasma_frequency_eV": 0.85, "highest_plasma_frequency_eV": 2.53, "resistivity_times_mean_free_path_along_best_axis_1e-16_ohm_m2": 26.5, "resistivity_times_mean_free_path_along_worst_axis_1e-16_ohm_m2": 207}, "structure": {"cell": {"a": 4.41, "b": 21.51, "c": 4.427}, "sites": [["Y", "4c", 0, 0.1893, 0.25], ["Zr", "4c", 0, 0.5516, 0.25], ["Zr", "4c", 0, 0.9468, 0.25], ["Pb", "4c", 0, 0.3382, 0.25]], "relaxed_in": "r²SCAN", "starting_structure": "a guess, made by putting other elements into another crystal's structure, and relaxing or resizing it with learned potentials"}, "ground_state": {"method": "r²SCAN", "program": "dft", "energy_above_hull_meV_per_atom": 0, "magnetic_order": "none"}, "notes_on_the_results": {"notes": ["The plasma frequency is 2.53 eV along c, 1.69 along a and 0.85 along b, with a root mean square of 1.82. On their own k-mesh, these sums have 0.38 states per eV and atom at the Fermi level.", "The resistivity times λ is 26.5 × 10⁻¹⁶ Ω m² along c, 49.6 along a and 207 along b, with a harmonic mean of 47.9."]}, "run_times": {"this_property": ["r²SCAN single point with band energies, 10 runs (8 atoms, 280 k-points): from 11 s (bands at 85 k-points) to 53 s (bands at 1,493 k-points) on 16 vCPUs (Intel Xeon), summing to 3.9 min.", "BoltzTraP2, band interpolation and Boltzmann transport, 5 runs (8 atoms): from 2 s (7 bands, 85 irreducible k-points) to 48 s (8 bands, 2,985 irreducible k-points) on 4 vCPUs (AMD EPYC), summing to 62 s.", "Together these used 67 vCPU-minutes."]}}